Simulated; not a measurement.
{"material": "F-43m LuNiSb(110) on Pm-3m LaAlO₃(110)", "family": "junctions of semiconductors and insulators", "design": {"substrate": "LaAlO3 Pm-3m", "film": "LuNiSb", "fit": 1}, "method": "One abrupt interface between two stoichiometric slabs in vacuum, at 0 K, with the film strained to the substrate. Indices are on the axes of each space group's standard setting. Each crystal was relaxed beforehand in r²SCAN+rVV10 in VASP. The learned potential PET-MAD ranked its faces and endings, and with D3 chose the arrangement, and but for magnetic metals and some other magnets set the film's thinning and inner displacements and each slab's far face, which DFT holds as they are. r²SCAN+rVV10 in our DFT code (PAW, 480 eV, dipole correction) relaxed up to 6 Å on each side of the interface, and the same atoms of each slab alone, for up to three pairs of endings. The values are those of the pair with the highest work of separation less the cost of its two cuts, which is the potential's less what the bare slabs gain in DFT. Band edges are those of the unstrained bulk crystals in HSE06, plus any spin–orbit shift from r²SCAN in VASP, lined up by the atoms' potentials in each slab's middle, and followed to the interface along any field there.", "check_against_measurements": {"summary": "The valence offsets were compared with published measurements on 103 pairs, whatever face was measured, and the conduction offsets on 40, many of them derived from measured gaps. They were 0.91 and 0.93 eV off (root mean square). Half of the valence offsets were within 0.38 eV, but 19 missed by over 1 eV, and the worst by 3.9 eV. Sorted afterwards, those with a face that is said to be made neutral by a partly filled plane, or with a warning of a field, did no better than predicting no change, and those with a gap of over 6 eV were about 1.2 eV off. The work and the dipole are unchecked. About a fifth of the library was added after this comparison: most of its magnets, ordered alloys and semimetals, every crystal of over 24 atoms, and those with Pr, Nd or a noble gas.", "properties": {"valence offset": {"bar": "missed, with a mean error in a change of 0.92 eV, against a bar of 0.35 and 1.76 for predicting no change", "least_change_taken_as_resolved": "0.95 eV"}, "conduction offset": {"bar": "missed, with a mean error in a change of 0.70 eV, against a bar of 0.35 and 1.42 for predicting no change", "least_change_taken_as_resolved": "0.95 eV"}}}, "known_limit": "Where our DFT code holds a lanthanide's 4f shell in the core, it uses pslibrary's PAW files with an added f projector. That projector was set by agreement with VASP, so a repeat in VASP isn't wholly independent.", "warnings": ["The 4f electrons of Lu are held in the core, as for a trivalent atom, by pslibrary's PAW files with an added f projector that was set by agreement with VASP.", "Nothing tests how far the two crystals would react in time, or whether this interface could be grown. Other faces, endings or oxygen contents can give very different values."], "caution": "Some of these results are doubtful; see the notes after them.", "substrate": {"formula": "LaAlO3", "space_group": "Pm-3m", "lattice_lengths_A": [3.775, 3.775, 3.775], "face": "(110)", "cells_in_the_ending": 1, "outer_planes_before_relaxing": "O, LaAlO at 1.3 Å, O₂ at 2.7 Å (the cut goes through a plane of O₂, and leaves it partly filled, with O)", "on_the_relaxed_bare_face": "each element's outermost atom lies at a depth of 0.0 Å for O, 0.9 Å for La and 1.1 Å for Al", "hse06_gap_eV": 4.87, "r2scan_rvv10_gap_without_spin_orbit_coupling_eV": 4.0, "spin_orbit_coupling_included": true, "bare_ionisation_energy_eV": 7.39, "bare_electron_affinity_eV": 2.52}, "film": {"formula": "LuNiSb", "space_group": "F-43m", "lattice_lengths_A": [6.199, 6.199, 6.199], "face": "(110)", "cells_in_the_ending": 1, "outer_planes_before_relaxing": "LuNiSb, LuNiSb at 2.2 Å", "on_the_relaxed_bare_face": "each element's outermost atom lies at a depth of 0.0 Å for Sb, 0.1 Å for Lu and 0.3 Å for Ni", "note": "The lattice lengths are the unstrained crystal's, and the bare levels the strained film's.", "hse06_gap_eV": 0.34, "r2scan_rvv10_gap_without_spin_orbit_coupling_eV": 0.32, "spin_orbit_coupling_included": true, "bare_ionisation_energy_eV": 3.81, "bare_electron_affinity_eV": 3.46}, "fit": "3 cells of LuNiSb(110) on 4 of LaAlO₃(110), with [1-1-2] along [001], in 80.6 Å² and 239 atoms; the film is strained by −0.5% and −0.5% in the plane and +0.5% along its normal", "values": {"valence_offset_eV": 4.11, "conduction_offset_eV": -0.41, "work_of_separation_J_per_m2": 1.24, "shortest_distance_across_A": 2.0, "interface_dipole_eV": 0.53, "alignment": "straddling (type I), with the lower conduction edge in LuNiSb and the higher valence edge in LuNiSb"}, "standard_errors": {}, "definitions": {"valence_offset_eV": "The film's valence edge less the substrate's.", "conduction_offset_eV": "The film's conduction edge less the substrate's.", "work_of_separation_J_per_m2": "The energy to part the interface into two relaxed slabs, with the film still strained.", "shortest_distance_across_A": "The shortest distance between an atom of the substrate and one of the film.", "interface_dipole_eV": "How far joining raises the film's levels against the substrate's, from where a common vacuum level puts them."}, "search": ["the learned potential PET-MAD, with D3's dispersion, relaxed 32 placings, and has a work of separation of 1.30 J/m² for this one", "LaAlO₃ ends, before relaxing and in one cell of its face, in O, LaAlO at 1.3 Å, O₂ at 2.7 Å (the cut goes through a plane of O₂, and leaves it partly filled, with O)", "LuNiSb ends, before relaxing and in one cell of its face, in LuNiSb, LuNiSb at 2.2 Å"], "other_endings": [], "bonding": "shortest distance across 2.00 Å (Ni–O, the film's atom first); contacts within 1.17 times their covalent radii and 0.7 Å of both atoms' shortest: Ni–O 2.5 per nm² at 2.00–2.17 Å, Lu–O 6.2 per nm² at 2.17–2.39 Å, Lu–Al 1.2 per nm² at 2.93 Å, Ni–La 1.2 per nm² at 3.32 Å, Sb–La 3.7 per nm² at 3.33–3.58 Å", "structure": {"cell_A": [[7.55, 0.0, 0.0], [0.0, 10.677, 0.0], [0.0, 0.0, 56.0]], "symbols": "O La Al O O O La Al O O O La Al O O O La Al O O O La Al O O O La Al O O O La Al O O O La Al O O O La Al O O O La Al O O O La Al O O O La Al O O O La Al O O O La Al O O O La Al O O O La Al O O O La Al O O O La Al O O O La Al O O O La Al O O O La Al O O O La Al O O O La Al O O O La Al O O O La Al O O O La Al O O O La Al O O O La Al O O Lu Ni Sb Lu Ni Sb Lu Ni Sb Lu Ni Sb Lu Ni Sb Lu Ni Sb Lu Ni Sb Lu Ni Sb Lu Ni Sb Lu Ni Sb Lu Ni Sb Lu Ni Sb Lu Ni Sb Lu Ni Sb Lu Ni Sb Lu Ni Sb Lu Ni Sb Lu Ni Sb Lu Ni Sb Lu Ni Sb Lu Ni Sb Lu Ni Sb Lu Ni Sb Lu Ni Sb Lu Ni Sb Lu Ni Sb Lu Ni Sb Lu Ni Sb Lu Ni Sb Lu Ni Sb Lu Ni Sb Lu Ni Sb Lu Ni Sb", "substrate_atoms": 140, "positions_from_the_learned_potential_A": [[1.89, 4.32, 6.94], [0.0, 5.28, 7.91], [1.89, 2.82, 8.02], [0.0, 2.53, 7.84], [1.89, 1.28, 9.15], [1.89, 3.9, 9.47], [7.55, 2.65, 10.65], [1.89, 5.34, 10.63], [0.0, 5.36, 10.63], [1.89, 4.06, 12.03], [1.89, 1.38, 11.92], [0.0, 0.0, 13.3], [1.89, 2.67, 13.3], [0.0, 2.67, 13.3], [1.89, 1.33, 14.64], [1.89, 4.0, 14.64], [0.0, 2.67, 15.97], [1.89, 0.0, 15.97], [0.0, 0.0, 15.97], [1.89, 4.0, 17.31], [1.89, 1.33, 17.31], [0.0, 0.0, 18.64], [1.89, 2.67, 18.64], [0.0, 2.67, 18.64], [1.93, 1.36, 20.04], [1.9, 4.02, 19.98], [7.54, 2.66, 21.28], [1.88, 10.66, 21.34], [0.0, 0.04, 21.26], [2.0, 3.98, 22.62], [1.87, 1.24, 22.79], [7.5, 0.07, 23.93], [2.0, 2.68, 23.89], [0.04, 2.71, 23.87], [2.27, 3.76, 25.28], [1.89, 9.66, 6.94], [0.0, 10.61, 7.91], [1.89, 8.16, 8.02], [0.0, 7.87, 7.84], [1.89, 6.62, 9.15], [1.89, 9.23, 9.47], [7.55, 7.99, 10.65], [1.89, 0.0, 10.63], [0.0, 0.02, 10.63], [1.89, 9.4, 12.03], [1.89, 6.72, 11.92], [0.0, 5.34, 13.3], [1.89, 8.01, 13.3], [0.0, 8.01, 13.3], [1.89, 6.67, 14.64], [1.89, 9.34, 14.64], [0.0, 8.01, 15.97], [1.89, 5.34, 15.97], [0.0, 5.34, 15.97], [1.89, 9.34, 17.31], [1.89, 6.67, 17.31], [0.0, 5.34, 18.64], [1.89, 8.01, 18.64], [0.0, 8.01, 18.64], [1.87, 6.71, 20.04], [1.91, 9.36, 19.97], [0.01, 8.0, 21.22], [1.88, 5.34, 21.33], [0.0, 5.31, 21.36], [1.7, 9.24, 22.57], [1.79, 6.62, 22.86], [0.01, 5.17, 24.08], [1.8, 8.15, 24.02], [7.52, 7.67, 24.43], [1.75, 9.71, 25.08], [5.66, 4.32, 6.94], [3.78, 5.28, 7.91], [5.66, 2.82, 8.02], [3.78, 2.53, 7.84], [5.66, 1.28, 9.15], [5.66, 3.9, 9.47], [3.77, 2.65, 10.65], [5.66, 5.34, 10.63], [3.78, 5.36, 10.63], [5.66, 4.06, 12.03], [5.66, 1.38, 11.92], [3.77, 0.0, 13.3], [5.66, 2.67, 13.3], [3.77, 2.67, 13.3], [5.66, 1.33, 14.64], [5.66, 4.0, 14.64], [3.77, 2.67, 15.97], [5.66, 0.0, 15.97], [3.77, 0.0, 15.97], [5.66, 4.0, 17.31], [5.66, 1.33, 17.31], [3.77, 0.0, 18.64], [5.66, 2.67, 18.64], [3.77, 2.67, 18.64], [5.63, 1.36, 20.03], [5.65, 4.05, 19.94], [3.8, 2.64, 21.27], [5.67, 10.67, 21.32], [3.78, 10.62, 21.42], [5.6, 3.91, 22.51], [5.73, 1.25, 22.75], [3.88, 10.58, 24.16], [5.64, 2.76, 23.93], [3.85, 2.33, 23.97], [5.46, 4.26, 25.03], [5.66, 9.66, 6.94], [3.78, 10.61, 7.91], [5.66, 8.16, 8.02], [3.78, 7.87, 7.84], [5.66, 6.62, 9.15], [5.66, 9.23, 9.47], [3.77, 7.99, 10.65], [5.66, 0.0, 10.63], [3.78, 0.02, 10.63], [5.66, 9.4, 12.03], [5.66, 6.72, 11.92], [3.77, 5.34, 13.3], [5.66, 8.01, 13.3], [3.77, 8.01, 13.3], [5.66, 6.67, 14.64], [5.66, 9.34, 14.64], [3.77, 8.01, 15.97], [5.66, 5.34, 15.97], [3.77, 5.34, 15.97], [5.66, 9.34, 17.31], [5.66, 6.67, 17.31], [3.77, 5.34, 18.64], [5.66, 8.01, 18.64], [3.77, 8.01, 18.64], [5.68, 6.71, 20.05], [5.65, 9.36, 19.96], [3.74, 8.04, 21.27], [5.67, 5.33, 21.32], [3.77, 5.45, 21.35], [5.79, 9.26, 22.57], [5.71, 6.57, 22.86], [3.73, 5.45, 23.92], [5.7, 8.07, 23.91], [3.74, 8.03, 23.9], [5.88, 9.41, 25.14], [3.99, 3.9, 48.98], [1.42, 3.04, 48.82], [6.5, 2.12, 49.06], [0.2, 3.91, 46.78], [5.21, 3.03, 46.76], [5.24, 5.68, 46.77], [3.97, 3.91, 44.57], [1.45, 3.02, 44.58], [6.48, 2.13, 44.57], [0.2, 3.91, 42.38], [5.23, 3.02, 42.38], [5.23, 5.69, 42.38], [1.46, 0.35, 40.18], [1.45, 3.02, 40.18], [6.49, 2.13, 40.18], [0.2, 3.91, 37.98], [5.23, 3.02, 37.98], [5.23, 5.69, 37.97], [3.97, 3.91, 35.77], [1.45, 3.02, 35.77], [6.49, 2.13, 35.77], [0.2, 3.91, 33.57], [5.23, 3.02, 33.57], [5.23, 5.69, 33.57], [3.98, 3.9, 31.32], [1.46, 3.03, 31.34], [6.49, 2.15, 31.37], [0.22, 3.88, 29.09], [5.23, 3.02, 29.12], [5.3, 5.67, 29.07], [4.12, 3.84, 26.71], [1.49, 2.97, 26.94], [6.57, 1.96, 26.88], [6.5, 7.46, 48.98], [3.93, 6.6, 48.82], [1.46, 5.67, 49.06], [2.71, 7.47, 46.78], [0.18, 6.59, 46.76], [0.21, 9.24, 46.77], [6.49, 7.47, 44.57], [3.97, 6.58, 44.58], [1.45, 5.69, 44.57], [2.71, 7.47, 42.38], [0.2, 6.58, 42.38], [0.2, 9.25, 42.38], [3.97, 3.91, 40.18], [3.97, 6.58, 40.18], [1.45, 5.69, 40.18], [2.71, 7.47, 37.98], [0.2, 6.58, 37.98], [0.2, 9.25, 37.97], [6.49, 7.47, 35.77], [3.97, 6.58, 35.77], [1.45, 5.69, 35.77], [2.71, 7.47, 33.57], [0.2, 6.58, 33.57], [0.2, 9.25, 33.57], [6.47, 7.45, 31.37], [3.98, 6.55, 31.39], [1.44, 5.67, 31.37], [2.74, 7.45, 29.25], [0.2, 6.62, 29.19], [0.19, 9.21, 29.22], [6.67, 7.62, 26.75], [4.04, 6.6, 27.08], [1.53, 5.78, 27.06], [1.47, 0.34, 48.98], [6.45, 10.16, 48.82], [3.98, 9.23, 49.06], [5.23, 0.35, 46.78], [2.7, 10.15, 46.76], [2.72, 2.12, 46.77], [1.45, 0.35, 44.57], [6.49, 10.14, 44.58], [3.97, 9.25, 44.57], [5.23, 0.35, 42.38], [2.71, 10.14, 42.38], [2.71, 2.13, 42.38], [6.49, 7.47, 40.18], [6.49, 10.14, 40.18], [3.97, 9.25, 40.18], [5.23, 0.35, 37.98], [2.71, 10.14, 37.98], [2.71, 2.13, 37.97], [1.46, 0.35, 35.77], [6.49, 10.14, 35.77], [3.97, 9.25, 35.77], [5.23, 0.35, 33.57], [2.71, 10.14, 33.57], [2.71, 2.13, 33.57], [1.45, 0.38, 31.39], [6.49, 10.13, 31.4], [3.97, 9.25, 31.43], [5.23, 0.36, 29.24], [2.68, 10.13, 29.31], [2.73, 2.13, 29.08], [1.53, 0.1, 27.0], [6.42, 10.11, 27.07], [4.02, 9.19, 27.26]], "relaxed_positions_A": [[1.89, 4.32, 6.94], [0.0, 5.28, 7.91], [1.89, 2.82, 8.02], [0.0, 2.53, 7.84], [1.89, 1.28, 9.15], [1.89, 3.9, 9.47], [7.55, 2.65, 10.65], [1.89, 5.34, 10.63], [0.0, 5.36, 10.63], [1.89, 4.06, 12.03], [1.89, 1.38, 11.92], [0.0, 0.0, 13.3], [1.89, 2.67, 13.3], [0.0, 2.67, 13.3], [1.89, 1.33, 14.64], [1.89, 4.0, 14.64], [0.0, 2.67, 15.97], [1.89, 0.0, 15.97], [0.0, 0.0, 15.97], [1.89, 4.0, 17.31], [1.89, 1.33, 17.31], [0.0, 0.0, 18.64], [1.89, 2.67, 18.64], [0.0, 2.67, 18.64], [1.93, 1.36, 20.02], [1.91, 4.05, 19.94], [7.56, 2.67, 21.32], [1.87, 10.66, 21.34], [-0.0, 0.04, 21.21], [2.0, 3.95, 22.57], [1.84, 1.24, 22.76], [7.51, 0.07, 23.98], [1.98, 2.7, 23.91], [0.03, 2.75, 23.85], [2.29, 3.9, 25.19], [1.89, 9.66, 6.94], [0.0, 10.61, 7.91], [1.89, 8.16, 8.02], [0.0, 7.87, 7.84], [1.89, 6.62, 9.15], [1.89, 9.23, 9.47], [7.55, 7.99, 10.65], [1.89, 0.0, 10.63], [0.0, 0.02, 10.63], [1.89, 9.4, 12.03], [1.89, 6.72, 11.92], [0.0, 5.34, 13.3], [1.89, 8.01, 13.3], [0.0, 8.01, 13.3], [1.89, 6.67, 14.64], [1.89, 9.34, 14.64], [0.0, 8.01, 15.97], [1.89, 5.34, 15.97], [0.0, 5.34, 15.97], [1.89, 9.34, 17.31], [1.89, 6.67, 17.31], [0.0, 5.34, 18.64], [1.89, 8.01, 18.64], [0.0, 8.01, 18.64], [1.87, 6.72, 20.03], [1.92, 9.37, 19.95], [0.0, 7.96, 21.27], [1.88, 5.33, 21.33], [0.0, 5.3, 21.31], [1.67, 9.24, 22.56], [1.79, 6.62, 22.84], [0.01, 5.19, 24.2], [1.82, 8.16, 24.01], [7.55, 7.7, 24.42], [1.78, 9.68, 25.12], [5.66, 4.32, 6.94], [3.78, 5.28, 7.91], [5.66, 2.82, 8.02], [3.78, 2.53, 7.84], [5.66, 1.28, 9.15], [5.66, 3.9, 9.47], [3.77, 2.65, 10.65], [5.66, 5.34, 10.63], [3.78, 5.36, 10.63], [5.66, 4.06, 12.03], [5.66, 1.38, 11.92], [3.77, 0.0, 13.3], [5.66, 2.67, 13.3], [3.77, 2.67, 13.3], [5.66, 1.33, 14.64], [5.66, 4.0, 14.64], [3.77, 2.67, 15.97], [5.66, 0.0, 15.97], [3.77, 0.0, 15.97], [5.66, 4.0, 17.31], [5.66, 1.33, 17.31], [3.77, 0.0, 18.64], [5.66, 2.67, 18.64], [3.77, 2.67, 18.64], [5.62, 1.37, 20.02], [5.64, 4.06, 19.91], [3.79, 2.62, 21.31], [5.68, 10.66, 21.32], [3.78, 10.62, 21.42], [5.58, 3.9, 22.49], [5.75, 1.25, 22.75], [3.87, 10.63, 24.23], [5.65, 2.76, 23.93], [3.83, 2.35, 23.92], [5.45, 4.22, 25.03], [5.66, 9.66, 6.94], [3.78, 10.61, 7.91], [5.66, 8.16, 8.02], [3.78, 7.87, 7.84], [5.66, 6.62, 9.15], [5.66, 9.23, 9.47], [3.77, 7.99, 10.65], [5.66, 0.0, 10.63], [3.78, 0.02, 10.63], [5.66, 9.4, 12.03], [5.66, 6.72, 11.92], [3.77, 5.34, 13.3], [5.66, 8.01, 13.3], [3.77, 8.01, 13.3], [5.66, 6.67, 14.64], [5.66, 9.34, 14.64], [3.77, 8.01, 15.97], [5.66, 5.34, 15.97], [3.77, 5.34, 15.97], [5.66, 9.34, 17.31], [5.66, 6.67, 17.31], [3.77, 5.34, 18.64], [5.66, 8.01, 18.64], [3.77, 8.01, 18.64], [5.68, 6.72, 20.03], [5.63, 9.38, 19.94], [3.75, 8.04, 21.29], [5.67, 5.33, 21.32], [3.77, 5.46, 21.31], [5.81, 9.24, 22.56], [5.73, 6.59, 22.81], [3.75, 5.45, 23.9], [5.68, 8.06, 23.92], [3.74, 8.05, 23.86], [5.9, 9.4, 25.15], [3.99, 3.94, 48.94], [1.42, 3.08, 48.78], [6.5, 2.15, 49.02], [0.2, 3.94, 46.75], [5.21, 3.06, 46.73], [5.24, 5.72, 46.74], [3.97, 3.95, 44.53], [1.45, 3.05, 44.54], [6.48, 2.17, 44.53], [0.2, 3.94, 42.34], [5.23, 3.06, 42.34], [5.23, 5.73, 42.34], [1.46, 0.39, 40.14], [1.45, 3.06, 40.14], [6.49, 2.17, 40.14], [0.2, 3.94, 37.94], [5.23, 3.06, 37.94], [5.23, 5.73, 37.94], [3.97, 3.94, 35.74], [1.45, 3.06, 35.74], [6.49, 2.17, 35.73], [0.2, 3.94, 33.53], [5.23, 3.06, 33.53], [5.23, 5.73, 33.53], [3.98, 3.95, 31.27], [1.46, 3.07, 31.3], [6.5, 2.2, 31.34], [0.22, 3.91, 29.03], [5.24, 3.08, 29.08], [5.3, 5.73, 29.02], [4.11, 3.88, 26.7], [1.52, 2.96, 26.77], [6.58, 1.98, 26.87], [6.5, 7.49, 48.94], [3.93, 6.63, 48.78], [1.47, 5.71, 49.02], [2.71, 7.5, 46.75], [0.18, 6.62, 46.73], [0.21, 9.28, 46.74], [6.49, 7.5, 44.53], [3.97, 6.61, 44.54], [1.45, 5.73, 44.53], [2.71, 7.5, 42.34], [0.2, 6.62, 42.34], [0.2, 9.29, 42.34], [3.97, 3.94, 40.14], [3.97, 6.62, 40.14], [1.45, 5.73, 40.14], [2.71, 7.5, 37.94], [0.2, 6.62, 37.94], [0.2, 9.29, 37.94], [6.49, 7.5, 35.74], [3.97, 6.62, 35.74], [1.45, 5.73, 35.73], [2.71, 7.5, 33.53], [0.2, 6.62, 33.53], [0.2, 9.29, 33.53], [6.47, 7.49, 31.34], [3.98, 6.59, 31.37], [1.43, 5.7, 31.35], [2.71, 7.49, 29.27], [0.18, 6.64, 29.16], [0.17, 9.25, 29.2], [6.71, 7.72, 26.64], [4.04, 6.66, 26.98], [1.55, 5.83, 27.08], [1.47, 0.38, 48.94], [6.45, 10.19, 48.78], [3.98, 9.27, 49.02], [5.23, 0.38, 46.75], [2.7, 10.18, 46.73], [2.72, 2.16, 46.74], [1.45, 0.39, 44.53], [6.49, 10.17, 44.54], [3.97, 9.29, 44.53], [5.23, 0.39, 42.34], [2.71, 10.17, 42.34], [2.71, 2.17, 42.34], [6.49, 7.5, 40.14], [6.49, 10.17, 40.14], [3.97, 9.29, 40.14], [5.23, 0.39, 37.94], [2.71, 10.17, 37.94], [2.71, 2.17, 37.94], [1.46, 0.39, 35.74], [6.49, 10.17, 35.74], [3.97, 9.29, 35.73], [5.23, 0.39, 33.53], [2.71, 10.17, 33.53], [2.71, 2.17, 33.53], [1.45, 0.41, 31.36], [6.49, 10.18, 31.37], [3.97, 9.29, 31.4], [5.23, 0.43, 29.23], [2.68, 10.17, 29.28], [2.72, 2.16, 29.05], [1.55, 0.13, 26.99], [6.43, 10.16, 27.11], [4.05, 9.19, 27.31]], "largest_force_eV_per_A": 0.066}, "notes_on_the_results": {"warnings": ["LaAlO₃'s bare levels, and so the dipole, are those of its partly filled plane, and may be far from a real surface's. So may the line-up, where the crystals hardly bond.", "The joined cell has next to no gap in r²SCAN, so the offsets depend on how the states there are filled."]}, "run_times": ["structure search with the learned potential PET-MAD and D3 (239 atoms): 634 s on 16 vCPUs (AMD EPYC).", "r²SCAN+rVV10 potentials and edges of a bulk crystal in our DFT code (5 atoms): 4 s on 16 vCPUs (AMD EPYC).", "HSE06 band edges of a bulk crystal in our DFT code (5 atoms): 5 s on 16 vCPUs (AMD EPYC).", "r²SCAN+rVV10 potentials and edges of a bulk crystal in our DFT code (3 atoms): 5 s on 16 vCPUs (AMD EPYC).", "HSE06 band edges of a bulk crystal in our DFT code (3 atoms): 75 s on 16 vCPUs (AMD EPYC).", "r²SCAN+rVV10 relaxation of a slab in our DFT code, 4 runs (99 to 239 atoms): 1,229 to 12,289 s each on 16 vCPUs (AMD EPYC, Intel Xeon).", "r²SCAN+rVV10 single point of a slab in our DFT code, 2 runs (99 to 239 atoms): 939 to 9,989 s each on 16 vCPUs (AMD EPYC, Intel Xeon).", "r²SCAN+rVV10 relaxation of a slab in our DFT code (140 atoms): 103 s on 16 vCPUs (AMD EPYC).", "r²SCAN+rVV10 single point of a slab in our DFT code (140 atoms): 101 s on 16 vCPUs (Intel Xeon)."]}